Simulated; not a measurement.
{"reaction": "Ir(MeCp)(cod) + CH3 → Ir(cyclo[C(CH2)CHCHCHCH])(cod) + CH4", "what": "Abstraction in the gas: CH3 takes H from C.", "abbreviations": {"MeCp": "methylcyclopentadienyl, C6H7", "cod": "1,5-cyclooctadiene, C8H12"}, "about": "One reaction of two uncharged molecules in the gas. The first is a precursor for atomic layer or chemical vapour deposition, a fragment of one or the product of its earlier exchanges, and the other a co-reactant, etchant, by-product or radical that it may meet. Such reactions run where doses overlap, and are only analogues of those on a surface. The reaction was listed by rule, so the same pair may react faster in another way, and its molecules may never have been made. Each is taken as a monomer, though some, such as BH3 and many of Al's, dimerise. Formulas show which atoms are joined, and no multiple bonds.", "method": {"program": "PySCF 2.15.1, in Gaussian basis sets with density fitting. Elements beyond Kr have scalar-relativistic core potentials, and lighter ones no relativity.", "search": "The learned potential OrbMol-v2 searched each molecule's shapes, conformers and spins. It sought the path from random guesses with the bonds half made, and by drawing the free molecules together, and followed each saddle down on both sides. Isomers of one complex are taken to interconvert freely.", "structures": "The lowest few forms of each molecule and the lowest path's saddles were relaxed in ωB97X-D3(BJ), in def2-TZVP with def2-SVP on C and H. So were that path's intermediates, and the reactants' complex and the deepest one where the potential binds them by over 34 kJ/mol, in one whole spin. That functional also gave the harmonic vibrations (by finite differences), the dipoles, the Mayer bond orders and the Hirshfeld charges, whose free atoms are spherical, spin-restricted Hartree–Fock ones.", "energies": "Single points on those structures in def2-TZVPD, with no counterpoise correction. ωB97M-V is the main method, and each molecule has the spin that is lowest in it. Open shells are unrestricted, and so is a singlet saddle, pair's complex or molecule with a partly filled d shell, where ωB97X-D3(BJ) finds that lower. Those states were tested for stability only in that functional, from which the others start. The d⁰ molecules of Cr, Ru and Os were tested too, unless a doubt says otherwise, but are taken as open shells only where all four functionals prefer that by 8 kJ/mol or more, since exact exchange favours it. Other singlet molecules are restricted and untested. r²SCAN has no exact exchange, and usually puts barriers too low. Spin–orbit coupling is left out, but for the levels of free O, OH and halogen atoms, which are from separate first-order PBE0 runs in our DFT code.", "thermal_terms": "Ideal gases at 1 bar, of rigid rotors with unscaled harmonic vibrations, each in one conformer. The entropy of modes under about 100 cm⁻¹ is damped by Grimme's formula. All the methods share these terms.", "rates": "Transition-state theory from the free reactants over each saddle, with Eckart's tunnelling. That is in series with their meeting, as hard spheres 5 Å across, and with the products' parting, by detailed balance with such a meeting (or for a single product, with its falling apart at kT/h). They're forward rates, in the limit of high pressure, with any complex in a steady state. An error of 10 kJ/mol changes one eightfold at 300 °C. The shared entropies' error can be tenfold too, and isn't in the spread."}, "known_errors": ["Against measurements on small molecules, ωB97M-V missed three of our five marks. Its reaction enthalpies are off by 7 kJ/mol on average (8%) in 27 cases with no transition metal, which passed, and by 20 (24%) in 14 with one, which missed. Its 16 rates of abstraction are off threefold on average, which passed. Its 12 other rates are off twentyfold, and their changes between like cases by 106%, which missed. The worst are its only two of transition metals: Ti(NMe2)4 with NH3 is ten million times too slow, for no known reason, and Fe(CO)4 with H2, which changes spin, 20,000 times too fast. Its 20 activation energies are off by 7 kJ/mol (42%), which missed. In that order CCSD(T), which lacks that Ti case, is off by 6%, 16%, elevenfold, eightfold and 21%. Four more cases have no calculated rate. Nearly all the rates are of silanes and germanes, and none is of Mo, W, Ru, Rh or Ir, nor of an exchange between centres, a silylation, an addition to an oxo or a transfer of O.", "In 47 random cases with a rate, most of them small, a separate search from other random starts gave one over ten times higher in 1 (2%), by 300,000 times, and over ten times lower in 2.", "DFT refines only the potential's lowest saddle for a stage, unless that fails. "], "molecules": {"Ir(MeCp)(cod)": {"spin": "singlet", "reacting_bonds": ["C–H 1.10 Å, order 0.96"], "charges_e": ["Ir +0.19", "C -0.11"], "dipole_D": 1.23, "symmetry_number": 1}, "CH3": {"spin": "doublet", "dipole_D": 0.0, "symmetry_number": 6}, "Ir(cyclo[C(CH2)CHCHCHCH])(cod)": {"spin": "doublet", "charges_e": ["Ir +0.20"], "dipole_D": 0.55, "symmetry_number": 1}, "CH4": {"spin": "singlet", "reacting_bonds": ["C–H 1.10 Å, order 1.00"], "dipole_D": 0.0, "symmetry_number": 12}}, "reaction_enthalpy_at_298_K_kJ_mol": {"ωB97M-V": -52.0, "PW6B95-D3(BJ)": -63.5, "PBE0-D3(BJ)": -57.6, "r²SCAN-D4": -60.8, "range": "11.5 kJ/mol, 20% of their mean size", "signs": "agree"}, "of_which_zero_point_kJ_mol": 3.6, "reaction_entropy_at_298_K_J_mol_K": -8.9, "ωB97M-V_reaction_free_energy_at_1_bar_kJ_mol": {"100 °C": -48.6, "200 °C": -47.6, "300 °C": -46.5, "400 °C": -45.3}, "paths": [{"whole_spin": "doublet", "tries": 224, "path": "The lowest found. A lower one may exist.", "stages": [{"saddle_between": "the reactants' complex and the products' complex, by descents on the potential, whose saddle is like this one", "imaginary_mode_cm-1": "1812i", "enthalpy_over_the_free_reactants_at_298_K_kJ_mol": {"ωB97M-V": 43.5, "PW6B95-D3(BJ)": 31.1, "PBE0-D3(BJ)": 27.7, "r²SCAN-D4": 26.5, "range": "17.0 kJ/mol, 53% of their mean size", "signs": "agree"}, "of_which_zero_point_kJ_mol": -2.4, "entropy_at_298_K_J_mol_K": -146.4, "parting": ["C–H 1.30 Å, order 0.55"], "forming": ["C–H 1.39 Å, order 0.50"], "charge_on_the_first_reactants_atoms_e": 0.01, "spin_on_them": 0.48, "structure_Å": "Ir 0.00 0.00 0.00; C 3.03 -0.04 1.57; H 3.24 -1.11 1.71; H 3.67 0.58 2.20; H 3.45 0.24 0.36; C 1.59 0.31 1.66; C 0.99 1.56 1.35; H 1.52 2.44 0.98; C -0.42 1.47 1.60; H -1.14 2.28 1.49; C -0.71 0.16 2.10; H -1.68 -0.20 2.45; C 0.52 -0.57 2.07; H 0.66 -1.61 2.40; C -0.19 1.08 -1.79; H -0.10 2.16 -1.62; C -1.46 0.49 -1.43; H -2.20 1.17 -1.01; C -2.05 -0.70 -2.19; H -3.14 -0.60 -2.24; H -1.70 -0.67 -3.24; C -1.67 -2.03 -1.52; H -2.45 -2.30 -0.80; H -1.62 -2.86 -2.26; C -0.36 -1.92 -0.76; H -0.24 -2.69 0.02; C 0.86 -1.39 -1.32; H 1.79 -1.80 -0.91; C 0.96 -0.95 -2.78; H 0.26 -1.54 -3.39; H 1.96 -1.18 -3.17; C 0.67 0.56 -2.93; H 0.22 0.79 -3.91; H 1.63 1.11 -2.89; C 3.86 0.63 -0.90; H 3.20 1.47 -1.13; H 3.68 -0.25 -1.53; H 4.92 0.90 -0.80"}], "lowest_complexes_found": [{"what": "the reactants' complex", "enthalpy_over_the_free_reactants_at_298_K_kJ_mol": {"ωB97M-V": -7.7, "PW6B95-D3(BJ)": -8.5, "PBE0-D3(BJ)": -7.7, "r²SCAN-D4": -6.1, "range": "2.4 kJ/mol, of values near zero", "signs": "agree"}, "entropy_at_298_K_J_mol_K": -109.1, "parting": ["C–H 1.10 Å, order 0.95"], "forming": ["C–H 2.84 Å, order 0.03"], "charge_on_the_first_reactants_atoms_e": 0.0, "spin_on_them": 0.03}]}], "rates": {"°C": [100, 200, 300, 400], "log10_rate_constant_cm3_per_molecule_and_s": {"ωB97M-V": [-19.1, -18.2, -17.5, -16.9], "PW6B95-D3(BJ)": [-17.5, -16.9, -16.4, -16.0], "PBE0-D3(BJ)": [-17.1, -16.5, -16.1, -15.7], "r²SCAN-D4": [-16.9, -16.4, -16.0, -15.6], "range": [2.2, 1.8, 1.5, 1.3]}, "ωB97M-V_log10_chance_per_collision": [-9.9, -9.0, -8.3, -7.8], "ωB97M-V_limited_at_300_°C_by": "a saddle", "ωB97M-V_tunnelling_factor_at_the_highest_saddle": [12.0, 4.2, 2.6, 2.0]}, "run_times": ["search over shapes, conformers and spins, with the learned potential OrbMol-v2, 2 runs (33 to 34 atoms): 148 to 167 s each on 16 vCPUs (Intel Xeon).", "ωB97X-D3(BJ) relaxations and vibrations, and single points in four functionals, in PySCF, 2 runs (33 to 34 atoms): 7,459 to 7,775 s each on 16 vCPUs (Intel Xeon).", "search over shapes, conformers and spins, with the learned potential OrbMol-v2, 2 runs (4 to 5 atoms): 9 to 13 s each on 4 vCPUs (AMD EPYC, Intel Xeon).", "ωB97X-D3(BJ) relaxations and vibrations, and single points in four functionals, in PySCF, 2 runs (4 to 5 atoms): 15 to 17 s each on 4 vCPUs (AMD EPYC).", "search for a reaction's path, with the learned potential OrbMol-v2, 2 runs (38 atoms): 1,180 to 1,704 s each on 16 vCPUs (AMD EPYC, Intel Xeon).", "ωB97X-D3(BJ) saddle search and vibrations, and single points in four functionals, in PySCF (38 atoms): 11,221 s on 16 vCPUs (AMD EPYC).", "ωB97X-D3(BJ) relaxation of a complex, its vibrations, and single points in four functionals, in PySCF (38 atoms): 11,598 s on 16 vCPUs (Intel Xeon)."]}